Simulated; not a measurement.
{"series": "Competing phases: a (hkl) superlattice of rock-salt SrO and BaO, with 1 and 1 planes of cations in turn, stress-free", "what_changes": "the layers' plane", "about": "These values are gathered from the members' own records, and the series may have further members that aren't given here. A pair of members is compared in the methods that have both. The methods disagree on it if two put it in opposite orders, each by more than any stated margin, and it's otherwise too close to tell if one is within that margin. Signs are counted likewise. A percentage is null where the mean size is within the margin. Agreement between methods doesn't show that they're right.", "quantities": [{"quantity": "its energy over the compounds into which it could split, in meV per formula unit", "methods_and_checks": ["DFT in VASP at 0 K, in small ordered cells, from structures that the learned potential PET-MAD proposed. Each functional has its own relaxations, but for HSE06, which is on the r²SCAN+rVV10 structures. For such cells it has no check against measurements."], "members": [{"member": "(001)", "r²SCAN+rVV10": 106.5, "PBEsol": 90.6, "LDA": 99.8, "HSE06": 96.8}, {"member": "(110)", "r²SCAN+rVV10": 106.6, "PBEsol": 90.6, "LDA": 99.7, "HSE06": 96.7}, {"member": "(111)", "r²SCAN+rVV10": 44.7, "PBEsol": 39.5, "LDA": 41.7, "HSE06": 45.6}], "agreement": {"margin": 1.5, "all methods": {"on_each_member's_sign": {"agree": 3, "disagree": 0}, "on_each_pair's_order": {"agree": 2, "disagree": 0, "too_close_to_tell": 1}}, "PBEsol against r²SCAN+rVV10": {"on_each_member's_sign": {"agree": 3, "disagree": 0}, "on_each_pair's_order": {"agree": 2, "disagree": 0, "too_close_to_tell": 1}, "mean_difference": -12.4, "mean_absolute_difference_as_percent_of_the_mean_size": 14.4, "mean_absolute_difference_in_changes_between_members_as_percent_of_their_mean_size": 17.4}, "LDA against r²SCAN+rVV10": {"on_each_member's_sign": {"agree": 3, "disagree": 0}, "on_each_pair's_order": {"agree": 2, "disagree": 0, "too_close_to_tell": 1}, "mean_difference": -5.53, "mean_absolute_difference_as_percent_of_the_mean_size": 6.4, "mean_absolute_difference_in_changes_between_members_as_percent_of_their_mean_size": 6.3}, "HSE06 against r²SCAN+rVV10": {"on_each_member's_sign": {"agree": 3, "disagree": 0}, "on_each_pair's_order": {"agree": 2, "disagree": 0, "too_close_to_tell": 1}, "mean_difference": -6.23, "mean_absolute_difference_as_percent_of_the_mean_size": 8.0, "mean_absolute_difference_in_changes_between_members_as_percent_of_their_mean_size": 17.4}}}]}